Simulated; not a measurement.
{"formula": "Fr3LaBr6", "space_group": "P4_2/m", "property": "Bader charges", "method": {"name": "r²SCAN+rVV10, with Bader's analysis of the density", "program": "our DFT code", "known_error": "In our tests on over 100 crystals, our DFT code's and VASP's mean charges of an element differed by 0.01 e in the median, and by about 0.3 e at most, in perchlorates, where our DFT code's match a calculation with all the electrons."}, "notes": ["A Bader charge is not an oxidation state: in a salt it's usually smaller, and in an alloy it also counts how the atoms share the space.", "Our own script averages the atoms' charges, and gives any maximum of the density on a bond between two like atoms of a non-metal or metalloid to those atoms.", "The values leave out spin–orbit coupling.", "The remaining notes are on the crystal's structure and ground state.", "Nearly all the compounds of Fr from which the hull is built are copies of like elements' compounds, so a missing competing phase is likelier than usual.", "The gap of a halide in r²SCAN+rVV10 is typically 25 to 35% too narrow, by our tests.", "With spin–orbit coupling a gap in r²SCAN+rVV10 is usually too narrow, so it needn't be nearer the real one than the gap without."], "values": {"mean_charges_e": {"Fr": 0.86, "La": 2.0, "Br": -0.76}, "mean_basin_volumes_Å3": {"Fr": 43.2, "La": 21.4, "Br": 42.4}}, "structure": {"cell": {"a": 10.007, "c": 8.196}, "sites": [["Fr", "2a", 0, 0, 0], ["Fr", "4j", 0.4078, 0.2348, 0], ["La", "2c", 0, 0.5, 0], ["Br", "4j", 0.2807, 0.579, 0], ["Br", "8k", 0.0683, 0.3017, 0.2516]], "relaxed_in": "r²SCAN+rVV10", "starting_structure": "a guess, made by putting other elements into another crystal's structure, with its cell estimated from like compounds, by learned potentials and a fit to DFT's volumes"}, "ground_state": {"method": "r²SCAN+rVV10", "program": "our DFT code", "energy_above_hull_meV_per_atom": 1, "magnetic_order": "none"}, "run_times": {"this_property": ["Our DFT code, r²SCAN+rVV10 single point with Bader charges (20 atoms, 54 k-points): 29 s on 16 vCPUs (Intel Xeon)."]}}